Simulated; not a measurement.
{"series": "Adsorption of compounds of Zr on bare β-Ga₂O₃(010)", "what_changes": "the ligands", "about": "These values are gathered from the members' own records, and the series may have further members that aren't given here. A pair of members is compared in the methods that have both. The methods disagree on it if two put it in opposite orders, each by more than any stated margin, and it's otherwise too close to tell if one is within that margin. Signs are counted likewise. A percentage is null where the mean size is within the margin. Agreement between methods doesn't show that they're right.", "quantities": [{"quantity": "adsorption energy, in eV", "methods_and_checks": ["Plane-wave PAW DFT, with one adsorbate in a periodic slab's cell. A learned potential proposed the poses, r²SCAN+rVV10 relaxed the best, and the other functionals took its lowest structure, which they relaxed again on metals and left as it was elsewhere, so another form may be lower in them. Each value is for the lowest structure found in which the adsorbate stays whole, counted from the clean slab and the free adsorbate, and is negative for binding. A member that reacted in every start, or in effect in its lowest structure, is missing. Reactions weren't searched for and no barrier was calculated, so a member with no remark on a lower product may be only metastable too. Members can also differ in their cell, as each one's coverage shows, and unlike surfaces in their slab's thickness and in how fully they're ended."], "members": [{"member": "ZrCl4", "note": "0.7 per nm²; Zr bonded to the surface's O at 2.08 Å, with 1 Ga–O bond of the slab opened; counted from a metastable form of the clean slab; the search also met a lower product of a reaction, at -4.47 eV in r²SCAN+rVV10; its class is unchecked against measurements", "r²SCAN+rVV10": -3.87, "rev-vdW-DF2": -3.36, "RPBE-D3": -3.05, "HSE06-D3": -4.05, "ωB97M-V": -4.01}, {"member": "Zr(NMe2)4", "note": "0.7 per nm²; Zr bonded to the surface's O at 2.06 Å, with 1 Zr–N bond much stretched, with 1 Ga–O bond of the slab opened; counted from a metastable form of the clean slab; its class is unchecked against measurements; its own record has a doubt", "r²SCAN+rVV10": -5.76, "rev-vdW-DF2": -4.88, "RPBE-D3": -4.55, "HSE06-D3": -5.68, "ωB97M-V": -5.99}, {"member": "ZrCp(NMe2)3", "note": "0.7 per nm²; Zr bonded to the surface's O at 2.18 Å, with 4 Ga–O bonds of the slab opened; counted from a metastable form of the clean slab; its class is unchecked against measurements", "r²SCAN+rVV10": -4.7, "rev-vdW-DF2": -4.09, "RPBE-D3": -3.96, "HSE06-D3": -4.82, "ωB97M-V": -5.01}, {"member": "Zr(NEtMe)4", "note": "0.5 per nm²; Zr bonded to the surface's O at 2.06 Å, with 1 Zr–N bond much stretched, with 1 Ga–O bond of the slab opened; counted from a metastable form of the clean slab; its class is unchecked against measurements; its own record has a doubt", "r²SCAN+rVV10": -5.87, "rev-vdW-DF2": -4.92, "RPBE-D3": -4.58, "HSE06-D3": -5.78, "ωB97M-V": -6.12}], "agreement": {"margin": 0.05, "all methods": {"on_each_member's_sign": {"agree": 4, "disagree": 0}, "on_each_pair's_order": {"agree": 5, "disagree": 0, "too_close_to_tell": 1}}, "rev-vdW-DF2 against r²SCAN+rVV10": {"on_each_member's_sign": {"agree": 4, "disagree": 0}, "on_each_pair's_order": {"agree": 5, "disagree": 0, "too_close_to_tell": 1}, "mean_difference": 0.738, "mean_absolute_difference_as_percent_of_the_mean_size": 14.6, "mean_absolute_difference_in_changes_between_members_as_percent_of_their_mean_size": 22.5}, "RPBE-D3 against r²SCAN+rVV10": {"on_each_member's_sign": {"agree": 4, "disagree": 0}, "on_each_pair's_order": {"agree": 5, "disagree": 0, "too_close_to_tell": 1}, "mean_difference": 1.02, "mean_absolute_difference_as_percent_of_the_mean_size": 20.1, "mean_absolute_difference_in_changes_between_members_as_percent_of_their_mean_size": 28.9}, "HSE06-D3 against r²SCAN+rVV10": {"on_each_member's_sign": {"agree": 4, "disagree": 0}, "on_each_pair's_order": {"agree": 6, "disagree": 0}, "mean_difference": -0.0325, "mean_absolute_difference_as_percent_of_the_mean_size": 2.3, "mean_absolute_difference_in_changes_between_members_as_percent_of_their_mean_size": 14.3}, "ωB97M-V against r²SCAN+rVV10": {"on_each_member's_sign": {"agree": 4, "disagree": 0}, "on_each_pair's_order": {"agree": 6, "disagree": 0}, "mean_difference": -0.232, "mean_absolute_difference_as_percent_of_the_mean_size": 4.6, "mean_absolute_difference_in_changes_between_members_as_percent_of_their_mean_size": 7.5}}}]}